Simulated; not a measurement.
{"formula": "Rb2ReO2F4", "space_group": "Cmc2_1", "property": "Bader charges", "method": {"name": "r²SCAN, with Bader's analysis of the density", "program": "our DFT code", "known_error": "In our tests on over 100 crystals, our DFT code's and VASP's mean charges of an element differed by 0.01 e in the median, and by about 0.3 e at most, in perchlorates, where our DFT code's match a calculation with all the electrons."}, "notes": ["Sites are numbered by element in the order of the structure's list, and are given only where an element's atoms differ by 0.05 e or more.", "A Bader charge is not an oxidation state: in a salt it's usually smaller, and in an alloy it also counts how the atoms share the space.", "Our own script averages the atoms' charges, and gives any maximum of the density on a bond between two like atoms of a non-metal or metalloid to those atoms.", "The values leave out spin–orbit coupling.", "The remaining notes are on the crystal's structure and ground state.", "The magnetic orders were compared without spin–orbit coupling, which is strong on Re, and can change which is lowest.", "r²SCAN can choose the wrong magnetic order, or give one to a crystal that really has none."], "caution": "The crystal's structure or ground state is in some doubt; see the notes after the results.", "values": {"mean_charges_e": {"Rb": 0.92, "Re": 2.94, "O": -0.93, "F": -0.73}, "charges_of_unlike_sites_e": {"F1": -0.72, "F2": -0.69, "F3": -0.75}, "mean_basin_volumes_Å3": {"Rb": 24.7, "Re": 9.7, "O": 16.0, "F": 15.0}}, "structure": {"cell": {"a": 5.979, "b": 14.288, "c": 7.069}, "sites": [["Rb", "4a", 0, 0.0504, -0.008], ["Rb", "4a", 0, 0.2721, 0.5], ["Re", "4a", 0, 0.3848, 0.9736], ["O", "8b", 0.2366, 0.3864, 0.8319], ["F", "4a", 0, 0.2473, 0.9753], ["F", "4a", 0, 0.4817, 0.5098], ["F", "8b", 0.2129, 0.3749, 0.1955]], "relaxed_in": "r²SCAN", "starting_structure": "a guess, made by putting other elements into another crystal's structure, and relaxing or resizing it with learned potentials"}, "ground_state": {"method": "r²SCAN", "program": "our DFT code", "energy_above_hull_meV_per_atom": 0, "magnetic_order": "antiferromagnetic", "kind_of_order_is_decided_in_this_method": false}, "notes_on_the_results": {"notes": ["The remaining notes are on the crystal's structure and ground state.", "The magnetic order is undecided, since the lowest states are too close to rank with confidence.", "The gap depends on the order: in r²SCAN and on the same k-points, another state, with a net moment of 1.0 μB per formula unit, has a gap that is 0.13 eV narrower.", "Without a U, the gap in r²SCAN of a compound with moments on an open d shell can be several times too narrow."]}, "run_times": {"this_property": ["Our DFT code, r²SCAN single point with Bader charges (18 atoms, 160 k-points, spin-polarised): 1.8 min on 16 vCPUs (Intel Xeon)."]}}